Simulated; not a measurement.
{"property": "segregation of a dopant, solute or vacancy to a planar fault", "host": "AlAs", "host_structure": "zinc-blende", "fault": "intrinsic stacking fault on (1 1 1)", "guest": "interstitial Li, at a charge of +1", "series": ["Interstitials at the intrinsic stacking fault on (1 1 1) in zinc-blende AlAs"], "definition": "A segregation energy is that of the cell with the guest at a site, less that with it at the reference, 11.9 Å from the fault's middle. A negative one means that the fault binds the guest. The cell has a uniform background of opposite charge, and no free carriers. The record is for this charge alone, which needn't be the stable one. The fault is polar: in r²SCAN an electron's potential energy steps by +0.049 eV across it, as the height rises towards the cation face. So a positive guest lies 0.049 eV higher anywhere below the fault, until free carriers screen the step. Its energies are shifted to count from the crystal on the other side, with the repeated cell's own field taken out. Every method takes r²SCAN's step, so they agree more than they otherwise would.", "method": "r²SCAN, with plane waves and PAW, in a fixed periodic cell of 192 sites, in which the faults lie 26 Å apart and the guest 13.9 Å from its images. The learned potential PET-MAD, which knows no charge, relaxed 28 starts, in the empty spheres and bonds near the fault and far from it. r²SCAN relaxed every atom from 17 starts, among them the potential's lowest forms, shaken and without symmetry. The plane waves faded out smoothly about a cutoff of 390 eV, with Gaussian smearing of 0.01 eV, and energies are taken to zero width. The k-mesh was 2×2×1, shifted off Γ. The DFT code's search for lower electronic states ran on each final structure, and included magnetic ones. HSE06 and PBEsol repeated the main sites as single points on r²SCAN's structures, at 300 and 300 eV. The structures were scaled by 0.999 for PBEsol, which brings the pure host to that functional's own volume. There is no spin–orbit coupling, and no vibration or temperature. Neighbours are listed out to 3.00 Å, or to 1.22 times the nearest one's distance if that is more.", "known_errors": "No segregation energy has been checked against a measurement. Wider or longer cells moved ten guests' energies by 0.003 eV (3%) on average, and at most by 0.019. A search with about three times the starts, and harder shakes, changed one of 32 cases drawn at random by over 0.01 eV: an interstitial H, by 0.08. None of those guests had a lone pair.", "segregation_energy_on_the_lowest_site_found_in_the_fault's_own_layers_eV": {"r2SCAN": 0.076, "HSE06": 0.067, "PBEsol": 0.032}, "agreement": "The methods agree on the sign. They span 0.044, or 75% of their mean size.", "lowest_site_near_the_fault": {"height_ang": 5.34, "segregation_energy_eV": {"r2SCAN": -0.003, "HSE06": -0.004, "PBEsol": -0.003}}, "sites": [{"height_ang": -1.55, "segregation_energy_eV": {"r2SCAN": 0.1}, "r2SCAN": {"neighbours_ang": "3 As at 2.588, 3 Al at 2.783, 3 Al at 3.089, 3 As at 3.140", "bader_charge_e": 0.88, "gap_on_a_mesh_that_misses_the_band_edges_eV": 2.08}}, {"height_ang": 1.73, "segregation_energy_eV": {"r2SCAN": 0.076, "HSE06": 0.067, "PBEsol": 0.032}, "r2SCAN": {"neighbours_ang": "3 As at 2.592, 3 Al at 2.780, 3 Al at 3.090, 3 As at 3.132", "bader_charge_e": 0.88, "gap_on_a_mesh_that_misses_the_band_edges_eV": 2.13}}, {"height_ang": -4.52, "segregation_energy_eV": {"r2SCAN": 0.038}, "r2SCAN": {"neighbours_ang": "4 As at 2.482, 3 Al at 2.908, 3 Al at 2.913", "bader_charge_e": 0.86, "gap_on_a_mesh_that_misses_the_band_edges_eV": 2.04}}, {"height_ang": 4.52, "segregation_energy_eV": {"r2SCAN": 0.32}, "r2SCAN": {"neighbours_ang": "4 Al at 2.611, 6 As at 2.813", "bader_charge_e": 0.87, "gap_on_a_mesh_that_misses_the_band_edges_eV": 2.1}}, {"height_ang": 5.34, "segregation_energy_eV": {"r2SCAN": -0.003, "HSE06": -0.004, "PBEsol": -0.003}, "r2SCAN": {"neighbours_ang": "4 As at 2.482, 6 Al at 2.908", "bader_charge_e": 0.86, "gap_on_a_mesh_that_misses_the_band_edges_eV": 2.08}}, {"height_ang": -11.08, "segregation_energy_eV": {"r2SCAN": 0.049}, "r2SCAN": {"neighbours_ang": "4 As at 2.482, 6 Al at 2.909", "bader_charge_e": 0.86, "gap_on_a_mesh_that_misses_the_band_edges_eV": 1.96}}, {"height_ang": 11.08, "segregation_energy_eV": {"r2SCAN": 0.33}, "r2SCAN": {"neighbours_ang": "4 Al at 2.610, 6 As at 2.814", "bader_charge_e": 0.87, "gap_on_a_mesh_that_misses_the_band_edges_eV": 1.99}}, {"height_ang": 11.89, "role": "the reference", "stands_at_eV": 0.0, "r2SCAN": {"neighbours_ang": "4 As at 2.482, 6 Al at 2.909", "bader_charge_e": 0.86, "gap_on_a_mesh_that_misses_the_band_edges_eV": 1.97}}, {"height_ang": -11.9, "segregation_energy_eV": {"r2SCAN": 0.379}, "r2SCAN": {"neighbours_ang": "4 Al at 2.610, 6 As at 2.814", "bader_charge_e": 0.87, "gap_on_a_mesh_that_misses_the_band_edges_eV": 1.97}}], "clean_fault_r2SCAN": {"energy_mJ_per_m2": 27.0, "expansion_along_the_normal_ang": 0.024, "volume_for_each_site_ang3": 22.91}, "perfect_crystal_r2SCAN": {"space_group": "F-43m (216)", "unstrained_cell_to_which_the_indices_refer": {"a_ang": 5.679, "b_ang": 5.679, "c_ang": 5.679, "alpha": 90.0, "beta": 90.0, "gamma": 90.0}, "bulk_modulus_at_fixed_shape_and_sites_GPa": 76, "unstrained_gap_eV": 1.81}, "structures_r2SCAN": {"about": "The atoms are those nearest the guest, in Å from it, with z along the fault's normal.", "cell_ang": [[12.047, -6.955, 0.0], [0.0, 13.91, 0.0], [0.0, 0.0, 26.253]], "at_a_height_of_1.73_ang": ["Li 0.000 0.000 0.000", "As -2.015 -1.163 1.142", "As 0.000 2.327 1.142", "As 2.015 -1.163 1.142", "Al -2.096 -1.210 -1.368", "Al 0.000 2.420 -1.368", "Al 2.096 -1.210 -1.368", "Al -2.041 1.179 1.998", "Al 0.000 -2.357 1.998", "Al 2.042 1.179 1.998", "As -1.993 1.151 -2.125", "As 0.000 -2.301 -2.125", "As 1.993 1.151 -2.125"], "at_the_reference": ["Li 0.000 0.000 0.000", "As 0.000 0.000 -2.481", "As -2.026 -1.170 0.829", "As 0.000 2.339 0.830", "As 2.026 -1.170 0.829", "Al -2.055 -1.187 -1.678", "Al 0.000 2.374 -1.678", "Al 2.056 -1.187 -1.678", "Al -2.055 1.187 1.685", "Al 0.000 -2.373 1.686", "Al 2.055 1.186 1.685"]}, "run_times": ["r²SCAN relaxation of the perfect crystal, in the DFT code (2 atoms): 7 s on 8 vCPUs (AMD EPYC).", "r²SCAN relaxation of a fault, with single points of it and of the perfect crystal, in the DFT code, 2 runs (16 to 28 atoms): 43 to 103 s each on 16 vCPUs (AMD EPYC).", "a search of a guest's sites and forms on the learned potential PET-MAD (192 atoms): 171 s on 16 vCPUs (Intel Xeon).", "r²SCAN runs of the wide cell without a guest, in the DFT code, 2 runs (192 atoms): 20 to 117 s each on 16 vCPUs (AMD EPYC).", "r²SCAN relaxation and single point of a guest at one site, in the DFT code, 17 runs (193 atoms): 315 to 2,403 s each on 16 vCPUs (AMD EPYC, Intel Xeon).", "HSE06 single points on r²SCAN's structures, in the DFT code (193 atoms): 58 s on one H100.", "PBEsol search for the perfect crystal's volume, in the DFT code (2 atoms): 4 s on 8 vCPUs (AMD EPYC).", "PBEsol single points on r²SCAN's structures, in the DFT code, 3 runs (193 atoms): 147 to 479 s each on 16 vCPUs (AMD EPYC, Intel Xeon)."]}